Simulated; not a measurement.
{"series": "Cr in silicides, on a non-metal's site", "what_changes": "the host", "about": "These values are gathered from the members' own records, and the series may have further members that aren't given here. A pair of members is compared in the methods that have both. The methods disagree on it if two put it in opposite orders, each by more than any stated margin, and it's otherwise too close to tell if one is within that margin. Signs are counted likewise. A percentage is null where the mean size is within the margin. Agreement between methods doesn't show that they're right.", "quantities": [{"quantity": "the solution energy from the guest's element, with the replaced atom going to its own pure element, in eV", "methods_and_checks": [{"for": ["C49 TiSi₂ (Si site)", "TiSi (Si site)", "TiSi₂ (Si site)", "Ti₅Si₃ (Si site)", "CoSi₂ (Si site)", "NiSi (Si site)", "NiSi₂ (Si site)", "Ni₂Si (Si site)", "Ni₃Si (Si site)", "ZrSi₂ (Si site)", "NbSi₂ (Si site)", "MoSi₂ (Si site)", "Mo₃Si (Si site)", "CsCl-type RuSi (Si site)", "RhSi (Si site)", "Pd₂Si (Si site)", "TaSi₂ (Si site)", "IrSi (Si site)"], "about": "Calculated in the DFT code at 0 K, at r²SCAN's structures, which began from a learned potential's search. The other methods are single points. These solution energies haven't been checked against measurements."}, {"for": ["VSi₂ (Si site)"], "about": "The other methods are single points. These solution energies haven't been checked against measurements."}], "members": [{"member": "C49 TiSi₂ (Si site)", "r²SCAN": 0.92, "PBEsol": 1.48, "RPBE": 1.01, "optB86b-vdW": 1.28}, {"member": "TiSi (Si site)", "r²SCAN": 2.73, "PBEsol": 2.6, "RPBE": 2.31, "optB86b-vdW": 2.39}, {"member": "TiSi₂ (Si site)", "r²SCAN": 1.81, "PBEsol": 2.12, "RPBE": 1.73, "optB86b-vdW": 1.87}, {"member": "Ti₅Si₃ (Si site)", "r²SCAN": 3.24, "PBEsol": 3.22, "RPBE": 2.92, "optB86b-vdW": 3.0}, {"member": "VSi₂ (Si site)"}, {"member": "CoSi₂ (Si site)", "r²SCAN": 0.91, "PBEsol": 0.87, "RPBE": 0.61, "optB86b-vdW": 0.63}, {"member": "NiSi (Si site)", "r²SCAN": 1.67, "PBEsol": 2.39, "RPBE": 1.76, "optB86b-vdW": 2.04}, {"member": "NiSi₂ (Si site)", "r²SCAN": -0.14, "PBEsol": 0.68, "RPBE": 0.36, "optB86b-vdW": 0.49}, {"member": "Ni₂Si (Si site)", "r²SCAN": 2.02, "PBEsol": 2.45, "RPBE": 1.96, "optB86b-vdW": 2.13}, {"member": "Ni₃Si (Si site)", "r²SCAN": 2.15, "PBEsol": 2.44, "RPBE": 2.0, "optB86b-vdW": 2.12}, {"member": "ZrSi₂ (Si site)", "r²SCAN": 1.16, "PBEsol": 1.88, "RPBE": 1.35, "optB86b-vdW": 1.66}, {"member": "NbSi₂ (Si site)", "r²SCAN": 1.86, "PBEsol": 2.33, "RPBE": 1.86, "optB86b-vdW": 2.04}, {"member": "MoSi₂ (Si site)", "note": "Its own record lists a doubt.", "r²SCAN": 2.27, "PBEsol": 2.77, "RPBE": 2.25, "optB86b-vdW": 2.43}, {"member": "Mo₃Si (Si site)", "r²SCAN": 2.08, "PBEsol": 2.22, "RPBE": 1.87, "optB86b-vdW": 1.96}, {"member": "CsCl-type RuSi (Si site)", "r²SCAN": 0.56, "PBEsol": 1.26, "RPBE": 0.86, "optB86b-vdW": 0.97}, {"member": "RhSi (Si site)", "r²SCAN": 2.77, "PBEsol": 3.33, "RPBE": 2.76, "optB86b-vdW": 2.99}, {"member": "Pd₂Si (Si site)", "r²SCAN": 2.05, "PBEsol": 2.98, "RPBE": 2.13, "optB86b-vdW": 2.54}, {"member": "TaSi₂ (Si site)", "r²SCAN": 1.56, "PBEsol": 2.01, "RPBE": 1.54, "optB86b-vdW": 1.73}, {"member": "IrSi (Si site)", "r²SCAN": 2.41, "PBEsol": 2.81, "RPBE": 2.32, "optB86b-vdW": 2.45}]}]}